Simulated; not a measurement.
{"material": "R-3m HgIn(01-12) on P3₁21 AlAsO₄(01-12)", "family": "metals on semiconductors and insulators", "design": {"substrate": "AlAsO4", "film": "HgIn", "fit": 1}, "method": "One abrupt interface between two stoichiometric slabs in vacuum, at 0 K, with the film strained to the substrate. Indices are on the axes of each space group's standard setting. Each crystal was relaxed beforehand in r²SCAN+rVV10 in VASP. The learned potential PET-MAD ranked its faces and endings, and with D3 chose the arrangement, and but for magnetic metals and some other magnets set the film's thinning and inner displacements and each slab's far face, which DFT holds as they are. r²SCAN+rVV10 in our DFT code (PAW, 480 eV, dipole correction) relaxed up to 6 Å on each side of the interface, and the same atoms of each slab alone, for up to three pairs of endings. The values are those of the pair with the highest work of separation less the cost of its two cuts, which is the potential's less what the bare slabs gain in DFT. Band edges are those of the unstrained bulk crystals in HSE06, plus any spin–orbit shift from r²SCAN in VASP, lined up by the atoms' potentials in each slab's middle, and followed to the interface along any field there.", "check_against_measurements": {"summary": "The barriers were compared with published measurements on 249 pairs, whatever face was measured and with a pair's two barriers related by its measured gap, and were 0.45 eV off for electrons and 0.53 for holes (root mean square), with the largest misses on wide gaps. Their differences between two substrates under one metal beat predicting none, though for electrons only narrowly without the gaps of over 5 eV, but those between two metals on one substrate didn't: they were 0.44 eV off against 0.38, though 70% of those measured at 0.2 eV or more had the right sign. The works were compared with those of 62 pairs, mostly from liquid drops on ceramics or glass and then raised by 28% (the median by which the solid metals' calculated surface energies exceed their liquids' measured surface tensions), and were 0.76 J/m² too high on average, most of all on nitrides, SiC and diamond, and their differences were worse than predicting none (1.04 against 0.54 J/m²). The dipole is unchecked. Where two metals' barriers were calculated to differ by 0.65 eV or more, the measured difference was typically a third of that, so a ranking of metals is the calculation's, and may not hold in real contacts. The 25 electron barriers that were calculated at 0.6 eV or less, with 1.5 eV or more for holes, were 0.5 eV too low on average. About a fifth of the library was added after this comparison: most of its magnets, ordered alloys and semimetals, every crystal of over 24 atoms, and those with Pr, Nd or a noble gas. Eleven electron barriers with those metals, seven of them Cr's, were then 0.77 eV off, or 0.43 without Cr on BN, which was 2.2 eV too low. Three more were stopped unfinished.", "properties": {"electron barrier": {"bar": "missed, with an error in a change of substrate of 0.63 eV, against a bar of 0.40 and 1.31 for predicting no change", "least_change_taken_as_resolved": "0.65 eV"}, "hole barrier": {"bar": "missed, with an error in a change of substrate of 0.80 eV, against a bar of 0.40 and 1.71 for predicting no change", "least_change_taken_as_resolved": "0.8 eV"}}, "failed": {"a barrier's change between two metals on one substrate": "an error of 0.44 eV, against a bar of 0.40 and 0.38 for predicting no change", "work of separation": "an error in a change of 1.04 J/m², against a bar of 0.45 and 0.54 for predicting no change"}}, "known_limit": "Against measurements of liquid metals on crystals with a gap, this method's works of separation did worse than predicting no change. They are those of ideal, clean faces, and can be many times the measured ones, above all on diamond, SiC and nitrides.", "warnings": ["Nothing tests how far the two crystals would react in time, or whether this interface could be grown. Other faces, endings or oxygen contents can give very different values."], "caution": "Some of these results are doubtful; see the notes after them.", "substrate": {"formula": "AlAsO4", "space_group": "P3_121", "lattice_lengths_A": [4.959, 4.959, 11.207], "face": "(01-12)", "cells_in_the_ending": 1, "outer_planes_before_relaxing": "O₂, AlAsO₂ at 0.9 Å, AlAsO₄ at 1.4 Å, AlAsO₂ at 1.8 Å", "on_the_relaxed_bare_face": "each element's outermost atom lies at a depth of 0.0 Å for O, 1.2 Å for As and 1.6 Å for Al", "hse06_gap_eV": 6.23, "r2scan_rvv10_gap_without_spin_orbit_coupling_eV": 4.91, "spin_orbit_coupling_included": true, "bare_ionisation_energy_eV": 10.84, "bare_electron_affinity_eV": 4.61}, "film": {"formula": "HgIn", "space_group": "R-3m", "lattice_lengths_A": [3.67, 3.67, 12.975], "face": "(01-12)", "cells_in_the_ending": 1, "outer_planes_before_relaxing": "HgIn, HgIn at 2.9 Å", "on_the_relaxed_bare_face": "each element's outermost atom lies at a depth of 0.0 Å for Hg and 0.4 Å for In", "note": "The lattice lengths are the unstrained crystal's, and the bare levels the strained film's.", "bare_work_function_eV": 4.06}, "fit": "4 cells of HgIn(01-12) on 1 of AlAsO₄(01-12), with [01-1-1] along [2-1-10], in 70.0 Å² and 148 atoms; the film is strained by +3.0% and −3.8% in the plane and +0.6% along its normal", "values": {"electron_barrier_eV": 1.55, "hole_barrier_eV": 4.68, "work_of_separation_J_per_m2": 1.0, "shortest_distance_across_A": 2.17, "interface_dipole_eV": -2.1}, "standard_errors": {}, "definitions": {"electron_barrier_eV": "The substrate's conduction edge less the Fermi level.", "hole_barrier_eV": "The Fermi level less the substrate's valence edge.", "work_of_separation_J_per_m2": "The energy to part the interface into two relaxed slabs, with the film still strained.", "shortest_distance_across_A": "The shortest distance between an atom of the substrate and one of the film.", "interface_dipole_eV": "How far joining raises the film's levels against the substrate's, from where a common vacuum level puts them."}, "search": ["the learned potential PET-MAD, with D3's dispersion, relaxed 32 placings, and has a work of separation of 1.08 J/m² for this one", "AlAsO₄ ends, before relaxing and in one cell of its face, in O₂, AlAsO₂ at 0.9 Å, AlAsO₄ at 1.4 Å, AlAsO₂ at 1.8 Å", "HgIn ends, before relaxing and in one cell of its face, in HgIn, HgIn at 2.9 Å"], "other_endings": [], "bonding": "shortest distance across 2.17 Å (In–O, the film's atom first); contacts within 1.17 times their covalent radii and 0.7 Å of both atoms' shortest: In–O 5.7 per nm² at 2.17–2.32 Å, Hg–Al 1.4 per nm² at 2.58 Å", "structure": {"cell_A": [[4.959, 0.0, 0.0], [0.0, 14.119, 0.0], [0.0, 0.0, 48.0]], "symbols": "O O O O Al As O O Al As O O As Al O O O O O O O O Al As O O Al As O O As Al O O O O O O O O Al As O O Al As O O As Al O O O O O O O O Al As O O Al As O O As Al O O O O O O O O Al As O O Al As O O As Al O O O O O O O O Al As O O Al As O O As Al O O O O Hg In Hg In Hg In Hg In Hg In Hg In Hg In Hg In Hg In Hg In Hg In Hg In Hg In Hg In Hg In Hg In Hg In Hg In Hg In Hg In", "substrate_atoms": 108, "positions_from_the_learned_potential_A": [[2.09, 3.02, 7.69], [3.46, 9.32, 7.23], [4.76, 0.7, 8.13], [1.51, 7.55, 8.14], [1.63, 11.78, 9.41], [3.17, 4.16, 8.53], [4.28, 5.43, 8.12], [2.53, 13.11, 8.68], [0.73, 2.21, 8.61], [2.61, 8.8, 8.5], [1.95, 4.91, 9.39], [0.01, 12.18, 8.99], [4.09, 13.6, 9.08], [0.78, 6.21, 8.98], [1.78, 10.09, 9.32], [4.28, 3.1, 9.23], [3.57, 8.3, 9.85], [1.46, 1.61, 10.08], [3.97, 13.97, 10.74], [0.97, 6.86, 10.64], [1.8, 12.07, 11.38], [4.24, 5.04, 11.55], [3.61, 8.93, 11.46], [1.12, 1.99, 11.68], [1.93, 3.4, 12.06], [4.55, 10.47, 11.79], [2.82, 13.52, 11.98], [0.22, 6.35, 12.02], [4.49, 2.2, 12.12], [2.07, 9.42, 12.18], [1.11, 10.76, 12.4], [3.6, 3.69, 12.41], [4.24, 7.65, 12.48], [1.72, 0.65, 12.5], [1.24, 5.97, 13.32], [3.72, 13.05, 13.39], [1.24, 11.16, 14.04], [3.72, 4.12, 14.11], [4.2, 9.44, 14.93], [1.76, 2.45, 14.95], [1.12, 6.4, 15.01], [3.59, 13.46, 15.02], [4.44, 0.77, 15.32], [2.0, 7.89, 15.34], [0.24, 10.8, 15.42], [2.73, 3.74, 15.42], [2.0, 13.72, 15.5], [4.44, 6.72, 15.52], [3.59, 8.15, 15.81], [1.12, 1.08, 15.82], [1.76, 5.04, 15.89], [4.2, 12.16, 15.9], [3.72, 3.36, 16.73], [1.24, 10.44, 16.8], [3.72, 8.55, 17.44], [1.24, 1.51, 17.52], [1.72, 6.83, 18.34], [4.24, 13.95, 18.36], [3.6, 3.79, 18.42], [1.11, 10.84, 18.43], [1.96, 12.27, 18.73], [4.48, 5.27, 18.75], [2.72, 8.19, 18.83], [0.25, 1.13, 18.83], [4.48, 11.1, 18.9], [1.96, 4.1, 18.93], [1.11, 5.53, 19.22], [3.6, 12.59, 19.23], [4.24, 2.42, 19.3], [1.72, 9.55, 19.31], [1.24, 0.75, 20.13], [3.72, 7.83, 20.21], [1.24, 5.94, 20.85], [3.72, 13.02, 20.93], [4.2, 4.21, 21.8], [1.74, 11.33, 21.77], [1.13, 1.18, 21.82], [3.59, 8.22, 21.83], [4.42, 9.64, 22.19], [2.01, 2.64, 22.26], [0.24, 5.58, 22.21], [2.7, 12.63, 22.2], [2.01, 8.48, 22.36], [4.45, 1.48, 22.33], [3.62, 2.89, 22.66], [1.11, 9.96, 22.63], [1.75, 13.91, 22.7], [4.21, 6.94, 22.74], [3.65, 12.23, 23.53], [1.34, 5.25, 23.56], [3.8, 3.29, 24.29], [1.16, 10.41, 24.35], [1.88, 1.48, 25.29], [4.25, 8.76, 25.51], [3.65, 12.82, 25.16], [1.2, 5.61, 25.18], [2.0, 7.03, 25.62], [4.67, 0.05, 25.46], [2.85, 2.87, 25.68], [0.28, 10.1, 25.72], [4.55, 5.82, 25.62], [2.13, 12.99, 26.08], [1.12, 0.41, 26.39], [3.67, 7.25, 26.14], [4.2, 11.39, 26.13], [1.83, 4.33, 26.11], [1.35, 9.92, 27.03], [3.58, 2.79, 27.26], [3.6, 13.26, 40.77], [1.12, 0.9, 40.46], [4.57, 0.87, 37.79], [2.12, 13.23, 37.7], [1.15, 13.22, 34.9], [3.63, 0.86, 34.9], [2.12, 0.57, 30.97], [4.69, 13.29, 32.29], [0.18, 12.64, 29.4], [4.06, 1.24, 28.68], [3.6, 2.67, 40.77], [1.12, 4.43, 40.46], [4.57, 4.4, 37.79], [2.12, 2.64, 37.7], [1.15, 2.63, 34.9], [3.63, 4.39, 34.9], [2.35, 4.44, 32.26], [4.31, 2.31, 32.31], [0.82, 3.2, 30.0], [2.73, 4.44, 28.37], [3.6, 6.2, 40.77], [1.12, 7.96, 40.46], [4.57, 7.93, 37.79], [2.12, 6.17, 37.7], [1.15, 6.16, 34.9], [3.63, 7.92, 34.9], [2.7, 7.56, 32.04], [0.13, 6.02, 31.3], [4.12, 6.86, 28.72], [1.54, 8.35, 28.72], [3.6, 9.73, 40.77], [1.12, 11.49, 40.46], [4.57, 11.46, 37.79], [2.12, 9.7, 37.7], [1.15, 9.69, 34.9], [3.63, 11.45, 34.9], [2.33, 11.54, 32.1], [0.39, 9.32, 32.08], [3.73, 9.96, 29.84], [2.43, 11.73, 27.91]], "relaxed_positions_A": [[2.09, 3.02, 7.69], [3.46, 9.32, 7.23], [4.76, 0.7, 8.13], [1.51, 7.55, 8.14], [1.63, 11.78, 9.41], [3.17, 4.16, 8.53], [4.28, 5.43, 8.12], [2.53, 13.11, 8.68], [0.73, 2.21, 8.61], [2.61, 8.8, 8.5], [1.95, 4.91, 9.39], [0.01, 12.18, 8.99], [4.09, 13.6, 9.08], [0.78, 6.21, 8.98], [1.78, 10.09, 9.32], [4.28, 3.1, 9.23], [3.57, 8.3, 9.85], [1.46, 1.61, 10.08], [3.97, 13.97, 10.74], [0.97, 6.86, 10.64], [1.8, 12.07, 11.38], [4.24, 5.04, 11.55], [3.61, 8.93, 11.46], [1.12, 1.99, 11.68], [1.93, 3.4, 12.06], [4.55, 10.47, 11.79], [2.82, 13.52, 11.98], [0.22, 6.35, 12.02], [4.49, 2.2, 12.12], [2.07, 9.42, 12.18], [1.11, 10.76, 12.4], [3.6, 3.69, 12.41], [4.24, 7.65, 12.48], [1.72, 0.65, 12.5], [1.24, 5.97, 13.32], [3.72, 13.05, 13.39], [1.24, 11.16, 14.04], [3.72, 4.12, 14.11], [4.2, 9.44, 14.93], [1.76, 2.45, 14.95], [1.12, 6.4, 15.01], [3.59, 13.46, 15.02], [4.44, 0.77, 15.32], [2.0, 7.89, 15.34], [0.24, 10.8, 15.42], [2.73, 3.74, 15.42], [2.0, 13.72, 15.5], [4.44, 6.72, 15.52], [3.59, 8.15, 15.81], [1.12, 1.08, 15.82], [1.76, 5.04, 15.89], [4.2, 12.16, 15.9], [3.72, 3.36, 16.73], [1.24, 10.44, 16.8], [3.72, 8.55, 17.44], [1.24, 1.51, 17.52], [1.72, 6.83, 18.34], [4.24, 13.95, 18.36], [3.6, 3.79, 18.42], [1.11, 10.84, 18.43], [1.96, 12.27, 18.73], [4.48, 5.27, 18.75], [2.72, 8.19, 18.83], [0.25, 1.13, 18.83], [4.48, 11.1, 18.9], [1.96, 4.1, 18.93], [1.11, 5.53, 19.22], [3.6, 12.59, 19.23], [4.24, 2.42, 19.3], [1.72, 9.55, 19.31], [1.24, 0.75, 20.13], [3.72, 7.83, 20.21], [1.24, 5.94, 20.85], [3.72, 13.02, 20.93], [4.21, 4.21, 21.78], [1.76, 11.32, 21.76], [1.14, 1.18, 21.84], [3.6, 8.22, 21.84], [4.44, 9.64, 22.15], [2.03, 2.65, 22.2], [0.25, 5.57, 22.24], [2.72, 12.62, 22.21], [2.02, 8.49, 22.34], [4.45, 1.49, 22.31], [3.62, 2.91, 22.65], [1.12, 9.96, 22.66], [1.75, 13.9, 22.69], [4.22, 6.94, 22.72], [3.66, 12.22, 23.53], [1.36, 5.25, 23.56], [3.81, 3.3, 24.27], [1.17, 10.4, 24.36], [1.93, 1.48, 25.2], [4.29, 8.73, 25.5], [3.68, 12.79, 25.18], [1.22, 5.59, 25.19], [2.04, 7.01, 25.6], [4.72, 0.02, 25.4], [2.86, 2.87, 25.68], [0.31, 10.07, 25.76], [4.57, 5.82, 25.61], [2.16, 13.01, 26.06], [1.17, 0.41, 26.32], [3.69, 7.24, 26.16], [4.23, 11.37, 26.13], [1.84, 4.31, 26.09], [1.38, 9.91, 27.05], [3.64, 2.71, 27.22], [3.61, 13.37, 40.8], [1.13, 1.01, 40.48], [4.58, 0.98, 37.81], [2.13, 13.34, 37.73], [1.16, 13.33, 34.93], [3.64, 0.97, 34.93], [2.1, 0.64, 30.77], [4.74, 13.47, 32.32], [0.14, 12.59, 29.49], [4.18, 1.2, 28.67], [3.61, 2.78, 40.8], [1.13, 4.54, 40.48], [4.58, 4.51, 37.81], [2.13, 2.75, 37.73], [1.16, 2.74, 34.93], [3.64, 4.5, 34.93], [2.13, 4.39, 32.4], [4.2, 2.43, 32.29], [0.76, 3.31, 29.98], [3.0, 4.29, 28.57], [3.61, 6.31, 40.8], [1.13, 8.07, 40.48], [4.58, 8.04, 37.81], [2.13, 6.28, 37.73], [1.16, 6.27, 34.93], [3.64, 8.03, 34.93], [2.76, 7.44, 32.13], [0.16, 6.1, 31.23], [4.06, 6.92, 28.69], [1.45, 8.49, 29.03], [3.61, 9.84, 40.8], [1.13, 11.6, 40.48], [4.58, 11.57, 37.81], [2.13, 9.81, 37.73], [1.16, 9.8, 34.93], [3.64, 11.56, 34.93], [2.34, 11.68, 32.12], [0.47, 9.32, 32.18], [3.75, 9.98, 29.97], [2.44, 11.74, 27.98]], "largest_force_eV_per_A": 0.079}, "notes_on_the_results": {"warnings": ["Alone, the slab of AlAsO₄ has states deep in its gap, as a face that isn't fully reconstructed does. Its bare levels, the dipole and the work may therefore be far from a real surface's, and so may the line-up where the crystals hardly bond.", "The joined cell has rearranged, moving an atom of In in HgIn by 2.7 Å, and another search could end elsewhere.", "Alone, the slab of AlAsO₄ has rearranged, moving an atom of O by 2.1 Å. Its bare levels are that slab's, and the work is measured against it.", "In the joined cell, through much of the slab of HgIn, some distances between neighbours have changed by about 0.6 Å beyond any strain, so it may no longer have the structure that is named."]}, "run_times": ["structure search with the learned potential PET-MAD and D3 (148 atoms): 637 s on 16 vCPUs (AMD EPYC).", "r²SCAN+rVV10 potentials and edges of a bulk crystal in our DFT code (18 atoms): 13 s on 16 vCPUs (Intel Xeon).", "HSE06 band edges of a bulk crystal in our DFT code (18 atoms): 14 s on 16 vCPUs (AMD EPYC).", "r²SCAN+rVV10 relaxation of a slab in our DFT code, 3 runs (40 to 148 atoms): 56 to 765 s each on 16 vCPUs (AMD EPYC).", "r²SCAN+rVV10 single point of a slab in our DFT code, 3 runs (40 to 148 atoms): 51 to 293 s each on 16 vCPUs (AMD EPYC, Intel Xeon)."]}